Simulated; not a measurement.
{"film": "amorphous Ga–Zn oxide (Ga:Zn = 1:1)", "defect": "an oxygen vacancy", "series": "Oxygen vacancies in amorphous Ga–Zn oxide (Ga:Zn = 1:1), from site to site", "method": "Plane-wave PAW DFT in our DFT code, at the one k-point (¼, ¼, ¼) and at the film's own fixed lattice. r²SCAN found the structures, with the middle of a smooth cutoff at 330 eV in the searches and then at 540 eV. HSE06, DD-PBE0 and HISS are single points at those structures, at 510 eV. DD-PBE0 has 1/ε∞ = 0.306 of exact exchange, by the film's calculated ε∞, and HISS is a double range-separated hybrid. An even number of electrons was relaxed without spin, and then tested for a lower magnetic state in r²SCAN, but in the hybrids only at saddles with a narrow gap. \"HSE06, relaxed\" is no single point, but has each structure converged again in HSE06. At each charge DFT relaxed starting structures about the site, and for a full shell that stayed there a learned potential proposed more. The lowest form at the site was taken, which needn't be the lowest in the cell. Where hops were searched, it then settled, step by step, into any lower minimum that it reaches with its electrons kept, either over less than 0.2 eV or, if that minimum is no hop away, by a way no higher than its lowest hop. Values are for the settled form unless they say otherwise. A vacancy lies at that O site of the perfect film which is left over when all O are matched to those by the least movement, so it can move while trapped electrons stay on some of the same metals. An ionised one often settles at another site, and its main level then includes that move. Annealing, which wasn't done, would let an ionised one find lower sites and the glass close up further about it, and so raise its levels. A hop moves an O or H by over 1.5 Å to another site, or changes what an H is bonded to. It keeps any trapped electrons at every minimum and saddle on its way, and in r²SCAN has a barrier back of at least 0.15 eV. Its barrier is r²SCAN's highest saddle over the start, with no zero-point energy or correction for images. Where it has several, those within 0.1 eV of that one were tested too, and some lower ones, as where its prefactor is large. Its rate adds the waiting time over any of them that lengthens the wait by a quarter or more in some method. An untested one may still be the slowest. A rate is along that one way, and counts no time in any minimum but the start. A hop's end may fall further. A single hop may be undone, so these aren't the activation energies of diffusion. Climbing-image nudged elastic bands (NEBs) ran towards the likeliest neighbouring minima. A saddle was sought at each hump, and any that converged was relaxed down both sides, until saddles, or NEBs with no hump, joined the two ends, or a few rounds had run. The lowest hops found are given, with each sort of end in turn. Rates are from harmonic transition-state theory with quantum modes and no thermal expansion, times Skodje and Truhlar's tunnelling factor for a parabolic barrier. A prefactor is one saddle's rate divided by exp(−barrier/kT), so it includes the zero-point energy, which the barrier leaves out. Every method's rate has r²SCAN's prefactor, in which any other mode within 15 cm⁻¹ of zero counts as 15. The modes are the whole cell's, at the lower cutoff. Structures and charges are r²SCAN's. In, Ga and Zn count as bonded to O within 2.65, 2.35 and 2.5 Å, and to H within 2.45, 2.2 and 2.25. A bond to O is broken or made if it passes that by 0.15 Å on both sides. Coordinates are in Å from the O, the vacant site, the H or the middle of two H.", "film's_making": "The film is modelled by 8 cubic, periodic and stoichiometric cells of 162 atoms, with no surface and no hydrogen of their own. A learned potential cooled each from a melt, at 10 K/ps from 1,900 to 700 K, at no pressure. r²SCAN relaxed the cells to zero pressure, though a cube keeps a shear stress of about 1 GPa, and aged them: it put a vacancy (neutral, and +2) or a proton at each O, or a hydride beside each metal atom, relaxed, undid that and relaxed again, and kept any form that was over 0.04 eV lower with no O–O or metal–metal bond. A wider search can still find lower ones. A sputtered or ALD film isn't made so, and its structure may differ.", "known_errors": "At 34 sites r²SCAN's search was repeated with twice the effort and another seed. Of their 50 lowest barriers, 37 stayed within 0.05 eV. The rest moved by a median of 24%, and three several-fold, mostly as the defect began in another form. At the full cutoff and with opposite finite differences, 12 hops' r²SCAN prefactors moved by 0.08 of a decade (root mean square; 20%), but the harmonic approximation itself wasn't tested. Converged again in cells eight times as large, in r²SCAN at the lower cutoff, 61 barriers moved by 0.10 eV (root mean square; 12% of their mean), and most where the defect rearranges the film widely. Nine more had saddles whose filled level lay over r²SCAN's conduction edge or within 0.3 eV of it, and at least four of those ionised. Even with their electrons kept at the defect, the nine fell by 25% on average (17% in HSE06 at those structures), and two by over 75%. At the same structures, 31 r²SCAN barriers differed in VASP by 0.05 eV (root mean square; 6%). Against the RPA at the same structures, 36 barriers of defects with H were on average 12% lower in r²SCAN, and 7 to 8% in HSE06 and DD-PBE0, while HISS's scattered by 12%. For 24 of bare vacancies, the root mean square difference was 5% in HSE06 and DD-PBE0, 10% in r²SCAN and 14% in HISS. ", "lab_check": "We found no measured barrier or rate that is known to be this defect's, so these values are unchecked. Models of films' anneals and transistors' drift that were built on like calculations have missed their tests against measurements.", "cell": {"atoms": "Ga36 Zn36 O90", "side_Å": 12.66, "film's_density_g/cm³": 5.17}, "site": "cell 6, site 89 (Ga2Zn), an O that was chosen at random, apart from its cell's others", "charges": [{"charge": "+2", "start": {"vacant_O_site_in_the_perfect_film,_which_isn't_the_chosen_one": {"its_metals_(and_how_many_O_each_has)": "Ga at 1.85 Å (4 O), Ga at 1.86 Å (4 O), Zn at 2.11 Å (4 O)", "Bader_charge_e": -1.32, "electron's_potential_energy_over_the_mean_at_O_eV": 0.11}}, "search": "18 relaxations at neighbouring places, 53 NEBs and 45 saddles, after pooling with another search in this cell", "hops": [{"hop": "the vacancy moves", "saddles_on_the_way": 3, "at_the_highest": "a rearrangement on the way", "film's_change": {"furthest_move": "O by 1.88 Å", "move_over_0.5_Å": "7 O, 3 Zn and 3 Ga", "bonds_broken": "4 Zn–O", "bonds_made": "4 Ga–O and 2 Zn–O"}, "saddle": {"its_unstable_mode_moves_most": "O", "moving_O's_metals": "Ga at 1.86 Å (5 O), Zn at 1.90 Å (4 O), Zn at 2.32 Å (5 O)", "atoms_within_3.5_Å_of_the_moving_O_xyz": "O 0.00 0.00 0.00; Ga 1.49 0.70 0.87; Zn -0.25 -1.66 -0.88; Zn -2.26 -0.33 0.40; O 0.35 2.16 1.38; Zn 1.45 0.66 -2.08; O 2.59 -0.06 -0.64; O -2.24 1.37 -0.86; Zn -0.88 2.67 -0.07; O -0.79 -0.77 -2.62; O 1.67 -0.34 2.47; Ga -1.44 0.96 -2.48; O -2.06 -2.21 -0.46; O -2.17 0.67 2.09; O 0.12 2.04 -2.36; O 1.17 -2.86 -0.65; Zn -0.56 1.09 2.94; Ga 2.71 -1.96 -0.72", "imaginary_wavenumber_cm⁻¹": 121}, "end": {"metals_about_the_emptied_site": "GaZn2"}, "end_over_the_start_eV": {"r²SCAN": 0.63, "HSE06": 0.7, "DD-PBE0": 0.73, "HISS": 0.93, "HSE06, relaxed": 0.7}, "barrier_eV": {"r²SCAN": 0.83, "HSE06": 0.92, "DD-PBE0": 0.98, "HISS": 1.15, "HSE06, relaxed": 0.92}, "barrier's_range_across_methods": {"eV": 0.32, "percent_of_their_mean": 34}, "repeats": [{"method": "r²SCAN in VASP 6.6.1, with its usual PAW potentials (In_d, Ga_d, Zn, O and H), at 600 eV and at the same k-point and structures. Where a filled level lies within 0.5 eV of the conduction edge, the lower of a singlet and a triplet is taken. A charged cell's PBEsol start warns of BRMIX, as it begins from neutral atoms.", "barrier_eV": 0.73}], "zero-point_change_eV": -0.05, "other_saddles_that_slow_it": [{"over_r²SCAN's_highest_eV": {"r²SCAN": -0.1, "HSE06": -0.11, "DD-PBE0": -0.12, "HISS": -0.06}, "imaginary_wavenumber_cm⁻¹": 48, "zero-point_change_eV": -0.04, "prefactor_THz": {"100 °C": 6.3, "250 °C": 5.0, "400 °C": 4.5}}], "rates": {"100 °C": {"prefactor_THz": 37.0, "log10_of_the_rate_per_second": {"r²SCAN": 2.3, "HSE06": 1.0, "DD-PBE0": 0.3, "HISS": -2.2, "HSE06, relaxed": 1.0}, "range_in_decades": 4.5}, "250 °C": {"prefactor_THz": 29.0, "log10_of_the_rate_per_second": {"r²SCAN": 5.3, "HSE06": 4.4, "DD-PBE0": 3.9, "HISS": 2.0, "HSE06, relaxed": 4.4}, "range_in_decades": 3.3}, "400 °C": {"prefactor_THz": 27.0, "log10_of_the_rate_per_second": {"r²SCAN": 6.9, "HSE06": 6.2, "DD-PBE0": 5.9, "HISS": 4.4, "HSE06, relaxed": 6.2}, "range_in_decades": 2.6}}, "notes": ["Its rates count the other saddle given too, while the barrier and the prefactor beside them are those of r²SCAN's highest alone. A height over it is from single points at both saddles, as the search left them, with spin tested only at a narrow gap. Relaxed HSE06 takes HSE06's."]}, {"hop": "the vacancy moves", "saddles_on_the_way": 2, "at_the_highest": "a rearrangement on the way", "film's_change": {"furthest_move": "O by 1.75 Å", "move_over_0.5_Å": "7 O, 2 Zn and 1 Ga", "bonds_broken": "3 Ga–O and 5 Zn–O", "bonds_made": "3 Ga–O and 4 Zn–O"}, "saddle": {"its_unstable_mode_moves_most": "O", "moving_O's_metals": "Ga at 1.85 Å (4 O), Zn at 1.86 Å (4 O), Ga at 2.34 Å (5 O), Zn at 2.49 Å (4 O)", "atoms_within_3.5_Å_of_the_moving_O_xyz": "O 0.00 0.00 0.00; Ga -0.33 -0.68 1.68; Zn -0.22 -1.13 -1.47; Ga -1.96 1.27 0.19; Zn 2.43 0.50 -0.21; O -1.08 1.00 2.02; O 1.85 1.62 -1.64; O -1.74 -1.81 1.83; Zn 0.42 2.87 -1.30; O -1.76 2.30 -1.38; O 0.98 -1.07 2.96; O 0.40 -3.04 -1.23; O -2.07 -1.37 -2.21; O 0.24 3.27 0.64; O 0.40 -0.77 -3.27; Ga 0.04 2.55 2.28", "imaginary_wavenumber_cm⁻¹": 155}, "end": {"metals_about_the_emptied_site": "Ga2Zn"}, "end_over_the_start_eV": {"r²SCAN": 1.27, "HSE06": 1.3, "DD-PBE0": 1.31, "HISS": 1.36, "HSE06, relaxed": 1.3}, "barrier_eV": {"r²SCAN": 1.82, "HSE06": 1.9, "DD-PBE0": 1.95, "HISS": 2.11, "HSE06, relaxed": 1.9}, "barrier's_range_across_methods": {"eV": 0.29, "percent_of_their_mean": 15}, "zero-point_change_eV": -0.04, "rates": {"100 °C": {"prefactor_THz": 69.0, "log10_of_the_rate_per_second": {"r²SCAN": -10.7, "HSE06": -11.8, "DD-PBE0": -12.5, "HISS": -14.6, "HSE06, relaxed": -11.8}, "range_in_decades": 3.9}, "250 °C": {"prefactor_THz": 59.0, "log10_of_the_rate_per_second": {"r²SCAN": -3.7, "HSE06": -4.5, "DD-PBE0": -5.0, "HISS": -6.5, "HSE06, relaxed": -4.5}, "range_in_decades": 2.8}, "400 °C": {"prefactor_THz": 56.0, "log10_of_the_rate_per_second": {"r²SCAN": 0.2, "HSE06": -0.4, "DD-PBE0": -0.9, "HISS": -2.0, "HSE06, relaxed": -0.5}, "range_in_decades": 2.2}}}, {"hop": "the vacancy moves", "saddles_on_the_way": 1, "film's_change": {"furthest_move": "O by 1.78 Å", "move_over_0.5_Å": "5 O and 2 Ga", "bonds_broken": "3 Ga–O", "bonds_made": "3 Ga–O"}, "saddle": {"its_unstable_mode_moves_most": "O", "moving_O's_metals": "Ga at 1.77 Å (4 O), Ga at 1.79 Å (4 O)", "atoms_within_3.5_Å_of_the_moving_O_xyz": "O 0.00 0.00 0.00; Ga -0.49 -0.84 -1.48; Ga 0.02 1.40 1.12; O 1.09 0.50 2.38; O 0.10 2.70 -0.19; Ga -0.03 1.95 -1.91; O -1.58 0.68 -2.18; O 1.55 -1.92 1.32; Ga 2.48 -0.35 1.34; O -1.60 -2.18 -0.94; O -2.89 0.06 0.68; O 0.97 -1.29 -2.51; O 2.99 0.47 -0.17; Ga -2.40 -1.77 0.65; Zn 0.32 -1.38 2.72; O -1.30 1.91 2.32; Zn 2.58 0.00 -2.01; Zn -3.15 1.00 -0.98; O 1.55 1.52 -2.70; O -1.49 -2.14 2.30", "imaginary_wavenumber_cm⁻¹": 109}, "end": {"metals_about_the_emptied_site": "GaZn2"}, "end_over_the_start_eV": {"r²SCAN": 1.89, "HSE06": 1.94, "DD-PBE0": 1.94, "HISS": 1.99, "HSE06, relaxed": 1.94}, "barrier_eV": {"r²SCAN": 2.09, "HSE06": 2.14, "DD-PBE0": 2.14, "HISS": 2.17, "HSE06, relaxed": 2.14}, "barrier's_range_across_methods": {"eV": 0.08, "percent_of_their_mean": 4}, "zero-point_change_eV": 0.0, "rates": {"100 °C": {"prefactor_THz": 55.0, "log10_of_the_rate_per_second": {"r²SCAN": -14.5, "HSE06": -15.2, "DD-PBE0": -15.2, "HISS": -15.6, "HSE06, relaxed": -15.2}, "range_in_decades": 1.1}, "250 °C": {"prefactor_THz": 64.0, "log10_of_the_rate_per_second": {"r²SCAN": -6.4, "HSE06": -6.8, "DD-PBE0": -6.8, "HISS": -7.1, "HSE06, relaxed": -6.8}, "range_in_decades": 0.8}, "400 °C": {"prefactor_THz": 69.0, "log10_of_the_rate_per_second": {"r²SCAN": -1.8, "HSE06": -2.2, "DD-PBE0": -2.2, "HISS": -2.4, "HSE06, relaxed": -2.2}, "range_in_decades": 0.6}}}]}, {"charge": "0", "start": {"vacant_O_site_in_the_perfect_film": {"its_metals_(and_how_many_O_each_has)": "Ga at 1.83 Å (4 O), Ga at 1.88 Å (4 O), Zn at 1.99 Å (4 O)", "Bader_charge_e": -1.32, "electron's_potential_energy_over_the_mean_at_O_eV": -0.41}, "trapped_electrons": {"of_the_highest_filled_level": "Ga with 3 O has 25% (and gains 0.82 e), Zn with 3 O has 19% (and gains 0.40 e)", "closest_of_those_metals": "Ga–Zn at 2.59 Å, against 3.34 in the perfect film"}}, "search": "13 relaxations at neighbouring places, 21 NEBs and 21 saddles", "ionising": "It can give electrons to the conduction band. In r²SCAN the lowest such way found has its top 0.81 eV over the start. That is only an upper bound, and has no rate, since the band lies well over its true edge at this k-point. That way is lower than any hop that was found at this charge, so in r²SCAN it would probably ionise first.", "hops": [{"hop": "the vacancy moves", "saddles_on_the_way": 2, "film's_change": {"furthest_move": "O by 1.82 Å", "move_over_0.5_Å": "3 O, 2 Ga and 1 Zn", "bonds_broken": "1 Ga–O and 4 Zn–O", "bonds_made": "2 Zn–O"}, "saddle": {"its_unstable_mode_moves_most": "O", "moving_O's_metals": "Ga at 1.77 Å (3 O), Zn at 1.91 Å (5 O)", "atoms_within_3.5_Å_of_the_moving_O_xyz": "O 0.00 0.00 0.00; Ga 1.02 -1.37 0.47; Zn -1.67 0.91 -0.17; Zn 0.77 -0.87 -2.58; O -2.40 0.01 1.57; O 2.68 -0.44 0.95; O -0.83 0.16 -2.94; Zn -0.17 1.63 2.62; O -1.35 2.47 -1.30; Zn -1.30 -1.24 2.56; O 0.70 -2.07 2.36; O -3.09 -0.34 -1.10; O -1.61 -2.67 1.08; O 1.59 2.00 2.10; Zn -3.07 -1.61 0.39", "imaginary_wavenumber_cm⁻¹": 154}, "end": {"trapped_electrons": {"of_the_highest_filled_level": "Ga with 3 O has 17% (and gains 0.62 e), Ga with 3 O has 17% (and gains 0.62 e)", "closest_of_those_metals": "Ga–Ga at 2.46 Å, against 3.21 in the perfect film"}, "metals_about_the_emptied_site": "GaZn3"}, "end_over_the_start_eV": {"r²SCAN": 0.36, "HSE06": 0.35, "DD-PBE0": 0.42, "HISS": 0.52, "HSE06, relaxed": 0.36}, "barrier_eV": {"r²SCAN": 0.81, "HSE06": 0.8, "DD-PBE0": 0.84, "HISS": 0.88, "HSE06, relaxed": 0.8}, "barrier's_range_across_methods": {"eV": 0.08, "percent_of_their_mean": 10}, "repeats": [{"method": "r²SCAN in VASP 6.6.1, with its usual PAW potentials (In_d, Ga_d, Zn, O and H), at 600 eV and at the same k-point and structures. Where a filled level lies within 0.5 eV of the conduction edge, the lower of a singlet and a triplet is taken. A charged cell's PBEsol start warns of BRMIX, as it begins from neutral atoms.", "barrier_eV": 0.77}], "zero-point_change_eV": -0.03, "rates": {"100 °C": {"prefactor_THz": 17.0, "log10_of_the_rate_per_second": {"r²SCAN": 2.3, "HSE06": 2.5, "DD-PBE0": 1.9, "HISS": 1.3, "HSE06, relaxed": 2.4}, "range_in_decades": 1.1}, "250 °C": {"prefactor_THz": 15.0, "log10_of_the_rate_per_second": {"r²SCAN": 5.4, "HSE06": 5.5, "DD-PBE0": 5.1, "HISS": 4.7, "HSE06, relaxed": 5.5}, "range_in_decades": 0.8}, "400 °C": {"prefactor_THz": 14.0, "log10_of_the_rate_per_second": {"r²SCAN": 7.1, "HSE06": 7.2, "DD-PBE0": 6.9, "HISS": 6.6, "HSE06, relaxed": 7.1}, "range_in_decades": 0.6}}}]}], "note_on_the_runs": "A run of rough relaxations has up to four, with the time of all and the steps of the longest.", "run_times": ["rough r²SCAN relaxations of a search, in our DFT code, 10 runs (161 atoms): 86 to 1,045 s each on 4 vCPUs (AMD EPYC).", "rough r²SCAN bands, with their saddles and descents, in our DFT code, 37 runs (161 atoms): 112 to 6,240 s each on 4 vCPUs (AMD EPYC, Intel Xeon).", "rough r²SCAN bands, with their saddles and descents, in our DFT code, 37 runs (161 atoms): 133 to 2,761 s each on 8 vCPUs (AMD EPYC, Intel Xeon).", "a rough r²SCAN saddle and its descents, in our DFT code, 3 runs (161 atoms): 206 to 244 s each on 4 vCPUs (AMD EPYC).", "r²SCAN saddle search and single point, in our DFT code, 4 runs (161 atoms): 182 to 509 s each on 8 vCPUs (AMD EPYC, Intel Xeon).", "single points in HSE06, DD-PBE0, HISS, with the search for lower states, in our DFT code, 8 runs (161 atoms): 39 to 68 s each on one H100.", "HSE06 saddle search and single point, in our DFT code, 4 runs (161 atoms): 24 to 31 s each on one H100.", "r²SCAN relaxation and single point, in our DFT code, 5 runs (161 atoms): 128 to 167 s each on 8 vCPUs (AMD EPYC).", "HSE06 relaxation and single point, in our DFT code, 4 runs (161 atoms): 22 to 36 s each on one H100.", "the whole cell's rough r²SCAN force constants, by finite differences, in our DFT code, 7 runs (161 atoms): 159 to 202 s each on one H100.", "single points in r²SCAN, HSE06, DD-PBE0, HISS, with the search for lower states, in our DFT code, 2 runs (161 atoms): 41 to 45 s each on one H100."]}